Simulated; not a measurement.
{"property": "binding of a point defect to a dislocation", "host": "Cu", "host_structure": "fcc", "dislocation": "1/2⟨110⟩ 60° dislocation", "burgers_vector": "1/2⟨110⟩, 2.52 Å long", "line": "⟨110⟩", "glide_plane": "{111}", "defect": "Mn in place of Cu", "series": ["Substitutes for Cu, and its vacancy, at the 1/2⟨110⟩ 60° dislocation in Cu, by defect", "Mn in place of Cu at the dislocations of Cu, by dislocation", "Substitutional Mn at the 1/2⟨110⟩ 60° dislocation in fcc elements, by host"], "definition": "The defect's energy in the perfect crystal less that at its best place found at the core, each over the same cell without it, so that a positive value means attraction. The defect is defined by the atoms added and removed, and may take any shape.", "cell": "A periodic cell of 630 atoms, 7.6 Å long along the line, has two straight dislocations of opposite sign. Each lies 22 Å from the nearest other, and the cell was strained to cancel its mean normal stresses across the line, which leaves shear stresses of up to 0.9 GPa. Like dislocations repeat every 38 Å on a glide plane, which makes a split or spread core narrower than a lone one. One dislocation takes the defect.", "method": "Plane-wave PAW DFT in our DFT code, at 0 K, with no vibrations or spin–orbit coupling. Every run has a cutoff of 330 eV (the middle of its fade, and below the program's default for many elements), with our DFT code's larger frozen core for Cu, and Gaussian smearing of 0.25 eV. PBEsol relaxed the structures, at its own lattice. The values in r²SCAN and RPBE are single points on those, scaled to each one's own volume. Each supercell's energy follows our DFT code's search for lower electronic states, magnetic ones included. The reference is a perfect supercell of 243 atoms with the same length along the line. Forces are under 0.02 eV/Å, with the atoms over 10 Å across the line from the defect held, on a 1×1×2 k-mesh that is shifted by a quarter step. Half-shifted meshes of 2×2×7 and 3×3×8 in the two cells, run from the same moments with no new search, change PBEsol's binding by -0.01 eV, which is added to each method's value. They also decide between places within 0.08 eV.", "search": "At the core the learned potential PET-OMat made 42 relaxations, from unlike sites and from random leaps. DFT relaxed 4 structures: the lowest of those and some sites picked for their strain or bonding. The perfect crystal was searched likewise, with 1 in DFT.", "known_errors": "This kind of calculation narrowly missed its check against measurements. r²SCAN gave 9 of 13 bindings within a factor of 1.5 (median error 18%), while H in Al, N in Fe, O in Ta and Ag in Al were 36 to 70% too weak. Differences between like cases had 13 of 16 signs right, but a median error of 53%, where 50% was allowed. That covers only the hosts Al, Fe, Ni, Cu, Ag, Ta and W. In a test with embedded-atom potentials, this cell bound a vacancy 15% more strongly in Al and 26% more strongly in Cu than a cell over twice as wide. In 5 DFT repeats, a line at least half as long again changed the binding by 0.015 eV (3%) on average. In 11 random cases, a search twice as wide and from another seed changed none by over 0.03 eV (3%). On nine bindings in Al, Cu, Mo and W, eight of them in smaller cells, r²SCAN in VASP differed by 0.012 eV (2%) on average, and by at most 0.035 eV (9%). On 27 in Al, Nb and Ta it differed by 0.029 eV (4%) on average, and most for Fe, whose moments differed too: by 0.12 eV (14%) in Ta, and by 0.23 eV in Nb, where our DFT code found no binding. In 58 tests of r²SCAN, PBEsol and RPBE on small cells, these settings gave forces within 0.5% of those at 600 eV with the default cores.", "binding_energy_eV": {"PBEsol": 0.1, "r²SCAN": 0.18, "RPBE": 0.1}, "agreement": "All find attraction. They span 0.08 eV, or 63% of their mean size.", "by_place": {"about": "PBEsol's binding at each unlike place that it relaxed, on the relaxations' mesh, plus the finer meshes' change of the best place's binding. So the other rows can be 0.1 eV off.", "columns": ["x from the core's middle (Å)", "y", "the clean site's volume (% over the crystal's)", "nearest atoms", "binding (eV)"], "rows": [[-3.2, 1.2, 5.9, "13 Cu at 2.47–2.94 Å", 0.1], [-5.6, 1.3, 5.1, "13 Cu at 2.47–3.07 Å", 0.09], [15.7, -0.4, -0.2, "12 Cu at 2.52–2.55 Å", 0.0, "between the dislocations"], [-3.3, -0.8, -2.9, "11 Cu at 2.43–2.59 Å", -0.12]]}, "structures_in_PBEsol": {"about": "Of the main states. Atoms are given in Å from the guest, with z along the line, and at the core y normal to {111}. The crystal's nearest neighbours are 2.52 Å apart. A Löwdin charge depends on its basis, and suits only a comparison of the two places.", "clean_core": {"atoms_unlike_the_crystal's_by_common_neighbour_analysis_in_2.52_ang_of_line": {"hcp": 6, "other": 5}}, "at_the_core": {"ang_from_the_core's_middle": 3.5, "side": "away from the extra half-plane (stretched)", "clean_site's_Voronoi_volume_percent_over_the_crystal's": 5.9, "nearest_atoms": "13 Cu at 2.47–2.94 Å", "ang_off_its_site": 0.02, "host_atoms_that_moved_over_0.3_bonds": 0, "Lowdin_charge_e": 0.25, "moment_added_to_the_cell_muB": 4.0, "guest's_Hirshfeld_moment_muB": 3.54, "atoms": ["Mn 0.00 0.00 0.00", "Cu -0.09 -2.14 1.23", "Cu -0.09 -2.14 -1.32", "Cu -0.79 2.08 -1.19", "Cu -0.01 0.01 2.53", "Cu -0.01 0.00 -2.53", "Cu 1.51 2.05 0.10", "Cu -0.79 2.07 1.35", "Cu -2.35 0.09 -1.27", "Cu 2.36 0.02 -1.26", "Cu -2.35 0.09 1.27", "Cu 2.35 0.02 1.27", "Cu 1.96 -2.08 -0.06", "Cu -2.14 -2.02 -0.04", "Cu 1.49 2.03 -2.42", "Cu 1.49 2.03 2.62", "Cu -3.06 2.14 0.07"]}, "in_the_perfect_crystal": {"nearest_atoms": "12 Cu at 2.53–2.54 Å", "ang_off_its_site": 0.0, "host_atoms_that_moved_over_0.3_bonds": 0, "Lowdin_charge_e": 0.18, "moment_added_to_the_cell_muB": 3.6, "guest's_Hirshfeld_moment_muB": 3.34, "atoms": ["Mn 0.00 0.00 0.00", "Cu 0.00 0.00 -2.53", "Cu 0.00 0.00 2.53", "Cu 2.20 0.00 -1.27", "Cu -2.20 0.00 1.27", "Cu -1.46 -2.07 0.00", "Cu -2.20 0.00 -1.27", "Cu 1.46 2.07 0.00", "Cu 0.73 -2.07 -1.27", "Cu 2.20 0.00 1.27", "Cu -0.73 2.07 1.27", "Cu -0.73 2.07 -1.27", "Cu 0.73 -2.07 1.27", "Cu -1.45 -2.06 -2.52", "Cu 1.45 2.06 2.52", "Cu 1.45 2.06 -2.52", "Cu -1.45 -2.06 2.52", "Cu -2.91 2.06 0.00", "Cu 2.91 -2.06 0.00"]}}, "run_times": ["PBEsol relaxation of the host alone in the dipole's cell, with a search for lower electronic states, in our DFT code (630 atoms): 127 s on one H100.", "a search of a defect's sites and shapes, with the learned potential PET-OMat, 2 runs (243 to 630 atoms): 66 to 122 s each on 16 vCPUs (AMD EPYC).", "PBEsol relaxation of the defect in the dipole's cell, with a search for lower electronic states, in our DFT code (630 atoms): 124 s on one H200.", "PBEsol relaxation of the defect in the dipole's cell, with a search for lower electronic states, in our DFT code, 3 runs (630 atoms): 115 to 130 s each on one H100.", "PBEsol single point of the host alone in the dipole's cell, on a finer mesh, in our DFT code (630 atoms): 63 s on one H100.", "PBEsol single point of the defect in the dipole's cell, on a finer mesh, in our DFT code (630 atoms): 213 s on one H100.", "PBEsol single point of the defect in the dipole's cell, on a finer mesh, in our DFT code (630 atoms): 184 s on one H200.", "r²SCAN single point of the defect in the dipole's cell, with a search for lower electronic states, in our DFT code (630 atoms): 103 s on one H100.", "r²SCAN single point of the host alone in the dipole's cell, with a search for lower electronic states, in our DFT code (630 atoms): 168 s on one H200.", "RPBE single point of the defect in the dipole's cell, with a search for lower electronic states, in our DFT code (630 atoms): 82 s on one H200.", "RPBE single point of the host alone in the dipole's cell, with a search for lower electronic states, in our DFT code (630 atoms): 108 s on one H200.", "PBEsol relaxation of the host alone in the perfect supercell, with a search for lower electronic states, in our DFT code (243 atoms): 452 s on 16 vCPUs (AMD EPYC).", "PBEsol relaxation of the defect in the perfect supercell, with a search for lower electronic states, in our DFT code (243 atoms): 389 s on 16 vCPUs (AMD EPYC).", "PBEsol single point of the host alone in the perfect supercell, on a finer mesh, in our DFT code (243 atoms): 25 s on one H100.", "PBEsol single point of the defect in the perfect supercell, on a finer mesh, in our DFT code (243 atoms): 44 s on one H200.", "r²SCAN single point of the defect in the perfect supercell, with a search for lower electronic states, in our DFT code (243 atoms): 380 s on 16 vCPUs (AMD EPYC).", "r²SCAN single point of the host alone in the perfect supercell, with a search for lower electronic states, in our DFT code (243 atoms): 711 s on 16 vCPUs (AMD EPYC).", "RPBE single point of the defect in the perfect supercell, with a search for lower electronic states, in our DFT code (243 atoms): 325 s on 16 vCPUs (AMD EPYC).", "RPBE single point of the host alone in the perfect supercell, with a search for lower electronic states, in our DFT code (243 atoms): 420 s on 16 vCPUs (AMD EPYC)."]}